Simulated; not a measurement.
{"material": "P4mm BaTiO₃(100) on F-43m YNiBi(100)", "family": "junctions of semiconductors and insulators", "design": {"substrate": "YNiBi", "film": "BaTiO3", "fit": 1}, "method": "One abrupt interface between two stoichiometric slabs in vacuum, at 0 K, with the film strained to the substrate. Indices are on the axes of each space group's standard setting. Each crystal was relaxed beforehand in r²SCAN+rVV10 in VASP. The learned potential PET-MAD ranked its faces and endings, and with D3 chose the arrangement, and but for magnetic metals and some other magnets set the film's thinning and inner displacements and each slab's far face, which DFT holds as they are. r²SCAN+rVV10 in our DFT code (PAW, 480 eV, dipole correction) relaxed up to 6 Å on each side of the interface, and the same atoms of each slab alone, for up to three pairs of endings. The values are those of the pair with the highest work of separation less the cost of its two cuts, which is the potential's less what the bare slabs gain in DFT. Band edges are those of the unstrained bulk crystals in HSE06, plus any spin–orbit shift from r²SCAN in VASP, lined up by the atoms' potentials in each slab's middle, and followed to the interface along any field there.", "check_against_measurements": {"summary": "The valence offsets were compared with published measurements on 103 pairs, whatever face was measured, and the conduction offsets on 40, many of them derived from measured gaps. They were 0.91 and 0.93 eV off (root mean square). Half of the valence offsets were within 0.38 eV, but 19 missed by over 1 eV, and the worst by 3.9 eV. Sorted afterwards, those with a face that is said to be made neutral by a partly filled plane, or with a warning of a field, did no better than predicting no change, and those with a gap of over 6 eV were about 1.2 eV off. The work and the dipole are unchecked. About a fifth of the library was added after this comparison: most of its magnets, ordered alloys and semimetals, every crystal of over 24 atoms, and those with Pr, Nd or a noble gas.", "properties": {"valence offset": {"bar": "missed, with a mean error in a change of 0.92 eV, against a bar of 0.35 and 1.76 for predicting no change", "least_change_taken_as_resolved": "0.95 eV"}, "conduction offset": {"bar": "missed, with a mean error in a change of 0.70 eV, against a bar of 0.35 and 1.42 for predicting no change", "least_change_taken_as_resolved": "0.95 eV"}}}, "known_limit": "Our DFT code often warns that a k-mesh, which is shifted off Γ, lacks the crystal's symmetry. For 107 bulk crystals with that warning, the HSE06 gaps were within 0.1 eV of VASP's. Its effect on the slabs is untested.", "warnings": ["Spin–orbit coupling may close or invert YNiBi's gap, which these edges don't allow for, so they may be out by a few tenths of an eV.", "Nothing tests how far the two crystals would react in time, or whether this interface could be grown. Other faces, endings or oxygen contents can give very different values."], "caution": "Some of these results are doubtful; see the notes after them.", "substrate": {"formula": "YNiBi", "space_group": "F-43m", "lattice_lengths_A": [6.427, 6.427, 6.427], "face": "(100)", "cells_in_the_ending": 2, "outer_planes_before_relaxing": "Ni, Y₂Bi₂ at 1.6 Å", "on_the_relaxed_bare_face": "each element's outermost atom lies at a depth of 0.0 Å for Ni, 1.0 Å for Bi and 1.2 Å for Y", "hse06_gap_eV": 0.22, "r2scan_rvv10_gap_without_spin_orbit_coupling_eV": 0.3, "spin_orbit_coupling_included": true, "bare_ionisation_energy_eV": 3.67, "bare_electron_affinity_eV": 3.45}, "film": {"formula": "BaTiO3", "space_group": "P4mm", "lattice_lengths_A": [3.976, 3.976, 4.038], "face": "(100)", "cells_in_the_ending": 1, "outer_planes_before_relaxing": "TiO₂, BaO at 2.0 Å", "on_the_relaxed_bare_face": "each element's outermost atom lies at a depth of 0.0 Å for O, 0.1 Å for Ti and 1.9 Å for Ba", "note": "The lattice lengths are the unstrained crystal's, and the bare levels the strained film's.", "hse06_gap_eV": 3.28, "r2scan_rvv10_gap_without_spin_orbit_coupling_eV": 2.21, "spin_orbit_coupling_included": true, "bare_ionisation_energy_eV": 7.36, "bare_electron_affinity_eV": 4.08}, "fit": "5 cells of BaTiO₃(100) on 4 of YNiBi(100), with [02-1] along [01-1], in 82.6 Å² and 209 atoms; the film is strained by +2.2% and +0.7% in the plane and −0.7% along its normal", "values": {"valence_offset_eV": -3.64, "conduction_offset_eV": -0.58, "work_of_separation_J_per_m2": 1.56, "shortest_distance_across_A": 1.79, "interface_dipole_eV": 0.05, "alignment": "a broken gap (type III), with the lower conduction edge in BaTiO₃ and the higher valence edge in YNiBi"}, "standard_errors": {"valence_offset_eV": 0.2, "conduction_offset_eV": 0.2, "interface_dipole_eV": 0.2}, "definitions": {"valence_offset_eV": "The film's valence edge less the substrate's.", "conduction_offset_eV": "The film's conduction edge less the substrate's.", "work_of_separation_J_per_m2": "The energy to part the interface into two relaxed slabs, with the film still strained.", "shortest_distance_across_A": "The shortest distance between an atom of the substrate and one of the film.", "interface_dipole_eV": "How far joining raises the film's levels against the substrate's, from where a common vacuum level puts them.", "standard_errors": "Rough allowances for tied endings, a field in a slab, charge in r²SCAN's bands or a semimetal's gap on the k-mesh. They aren't statistical, and leave out the method's own error."}, "search": ["the learned potential PET-MAD, with D3's dispersion, relaxed 32 placings of 2 pairs of endings, and has a work of separation of 1.59 J/m² for this one", "YNiBi(100) is made neutral by a partly filled outer plane, and ends, before relaxing and in 2 cells of its face, in Ni, Y₂Bi₂ at 1.6 Å", "BaTiO₃ ends, before relaxing and in one cell of its face, in TiO₂, BaO at 2.0 Å"], "other_endings": ["in the same DFT with BaTiO₃ ending in BaO, TiO₂ at 2.0 Å, which ranks 0.84 J/m² behind: valence offset −2.01 eV, conduction offset +1.06 eV, dipole −1.72 eV and work of separation 0.72 J/m², with a bare ionisation energy of 3.95 eV for BaTiO₃ and O–Ni nearest across (its joined cell's furthest atom, of Ni, moved 0.81 Å)"], "bonding": "shortest distance across 1.79 Å (O–Ni, the film's atom first); contacts within 1.17 times their covalent radii and 0.7 Å of both atoms' shortest: O–Ni 2.4 per nm² at 1.79–1.83 Å, O–Y 4.8 per nm² at 2.23–2.39 Å, Ti–Bi 2.4 per nm² at 3.04–3.20 Å", "structure": {"cell_A": [[0.0, 9.09, 0.0], [-9.09, 0.0, 0.0], [0.0, 0.0, 56.0]], "symbols": "Ni Y Bi Y Bi Ni Ni Y Bi Y Bi Ni Ni Y Bi Y Bi Ni Ni Y Bi Y Bi Ni Ni Y Bi Y Bi Ni Ni Y Bi Y Bi Ni Ni Y Bi Y Bi Ni Ni Y Bi Y Bi Ni Ni Y Bi Y Bi Ni Ni Y Bi Y Bi Ni Ni Y Bi Y Bi Ni Ni Y Bi Y Bi Ni Ni Y Bi Y Bi Ni Ni Y Bi Y Bi Ni Ba O Ti O O Ba O Ti O O Ba O Ti O O Ba O Ti O O Ba O Ti O O Ba O Ti O O Ba O Ti O O Ba O Ti O O Ba O Ti O O Ba O Ti O O Ba O Ti O O Ba O Ti O O Ba O Ti O O Ba O Ti O O Ba O Ti O O Ba O Ti O O Ba O Ti O O Ba O Ti O O Ba O Ti O O Ba O Ti O O Ba O Ti O O Ba O Ti O O Ba O Ti O O Ba O Ti O O Ba O Ti O O", "substrate_atoms": 84, "positions_from_the_learned_potential_A": [[-2.27, 4.55, 7.47], [-4.57, 4.55, 8.7], [-2.27, 2.24, 8.56], [-9.07, 4.55, 8.7], [-6.82, 2.32, 8.55], [-9.09, 6.82, 10.24], [-9.09, 2.28, 10.24], [-2.27, 6.82, 11.83], [-0.0, 4.55, 11.86], [-2.27, 2.28, 11.83], [-0.0, 0.0, 11.86], [-2.27, 4.54, 13.45], [-6.82, 4.54, 13.45], [-4.54, 4.54, 15.06], [-2.27, 2.27, 15.06], [0.0, 4.54, 15.06], [-6.82, 2.27, 15.06], [0.0, 6.82, 16.66], [0.0, 2.27, 16.66], [-2.27, 6.82, 18.27], [0.0, 4.54, 18.27], [-2.27, 2.27, 18.27], [0.0, 0.0, 18.27], [-2.27, 4.54, 19.88], [-6.82, 4.54, 19.88], [-4.54, 4.54, 21.48], [-2.27, 2.27, 21.48], [0.0, 4.54, 21.48], [-6.82, 2.27, 21.48], [0.0, 6.82, 23.09], [0.0, 2.27, 23.09], [-2.28, 6.79, 24.64], [-9.09, 4.56, 24.76], [-2.27, 2.28, 24.65], [-0.0, 9.08, 24.74], [-2.27, 4.51, 26.36], [-6.84, 4.52, 26.3], [-8.83, 8.84, 28.23], [-2.16, 2.15, 27.8], [-0.25, 4.76, 28.3], [-6.95, 2.38, 27.83], [-0.05, 2.2, 29.25], [-6.82, 0.01, 7.47], [-0.02, 0.01, 8.7], [-6.82, 6.78, 8.56], [-4.52, 0.01, 8.7], [-2.27, 6.87, 8.55], [-4.54, 2.28, 10.24], [-4.54, 6.82, 10.24], [-6.82, 2.27, 11.83], [-4.55, 0.0, 11.86], [-6.82, 6.82, 11.83], [-4.55, 4.55, 11.86], [-6.82, 0.0, 13.45], [-2.27, 0.0, 13.45], [0.0, 0.0, 15.06], [-6.82, 6.82, 15.06], [-4.54, 0.0, 15.06], [-2.27, 6.82, 15.06], [-4.54, 2.27, 16.66], [-4.54, 6.82, 16.66], [-6.82, 2.27, 18.27], [-4.54, 0.0, 18.27], [-6.82, 6.82, 18.27], [-4.54, 4.54, 18.27], [-6.82, 0.0, 19.88], [-2.27, 0.0, 19.88], [0.0, 0.0, 21.48], [-6.82, 6.82, 21.48], [-4.54, 0.0, 21.48], [-2.27, 6.82, 21.48], [-4.54, 2.27, 23.09], [-4.54, 6.82, 23.09], [-6.83, 2.27, 24.66], [-4.53, 0.02, 24.73], [-6.81, 6.83, 24.64], [-4.56, 4.52, 24.76], [-6.8, 0.02, 26.33], [-2.25, 0.01, 26.25], [-4.44, 4.31, 28.24], [-6.67, 6.74, 27.72], [-4.64, 0.16, 28.15], [-2.38, 6.88, 27.73], [-4.52, 6.76, 29.17], [-5.41, 4.85, 48.47], [-2.81, 5.73, 48.53], [-2.63, 5.78, 46.65], [-0.98, 4.86, 46.64], [-3.69, 3.89, 46.64], [-5.42, 4.85, 44.62], [-2.8, 5.73, 44.63], [-2.6, 5.79, 42.67], [-1.02, 4.86, 42.67], [-3.71, 3.87, 42.67], [-5.42, 4.85, 40.69], [-2.8, 5.74, 40.7], [-2.6, 5.79, 38.72], [-1.02, 4.86, 38.72], [-3.71, 3.87, 38.72], [-5.42, 4.85, 36.74], [-2.8, 5.74, 36.75], [-2.63, 5.8, 34.82], [-1.03, 4.88, 34.79], [-3.72, 3.87, 34.77], [-5.4, 4.87, 32.81], [-2.76, 5.69, 32.7], [-2.62, 6.01, 30.8], [-1.11, 4.97, 30.41], [-3.92, 3.81, 30.36], [-1.77, 3.04, 48.47], [-8.26, 3.91, 48.53], [-8.09, 3.96, 46.65], [-6.44, 3.04, 46.64], [-0.05, 2.07, 46.64], [-1.78, 3.03, 44.62], [-8.26, 3.92, 44.63], [-8.06, 3.97, 42.67], [-6.48, 3.04, 42.67], [-0.08, 2.05, 42.67], [-1.78, 3.03, 40.69], [-8.26, 3.92, 40.7], [-8.06, 3.97, 38.72], [-6.48, 3.04, 38.72], [-0.08, 2.05, 38.72], [-1.78, 3.03, 36.74], [-8.26, 3.92, 36.75], [-8.06, 3.96, 34.82], [-6.46, 3.03, 34.75], [-0.06, 2.05, 34.78], [-1.81, 3.13, 32.8], [-8.32, 3.97, 32.85], [-7.96, 3.72, 31.02], [-6.38, 2.96, 31.1], [-0.01, 2.1, 31.09], [-7.23, 1.22, 48.47], [-4.63, 2.1, 48.53], [-4.45, 2.15, 46.65], [-2.8, 1.22, 46.64], [-5.51, 0.25, 46.64], [-7.24, 1.22, 44.62], [-4.62, 2.1, 44.63], [-4.42, 2.15, 42.67], [-2.84, 1.22, 42.67], [-5.53, 0.23, 42.67], [-7.24, 1.21, 40.69], [-4.62, 2.1, 40.7], [-4.42, 2.15, 38.72], [-2.84, 1.22, 38.72], [-5.53, 0.23, 38.72], [-7.24, 1.21, 36.74], [-4.62, 2.1, 36.75], [-4.43, 2.15, 34.83], [-2.82, 1.23, 34.77], [-5.54, 0.21, 34.76], [-7.27, 1.07, 32.79], [-4.57, 2.09, 32.8], [-4.51, 2.14, 30.94], [-2.7, 1.27, 31.05], [-5.17, 0.57, 30.25], [-3.59, 8.49, 48.47], [-0.99, 0.28, 48.53], [-0.82, 0.33, 46.65], [-8.25, 8.5, 46.64], [-1.87, 7.52, 46.64], [-3.6, 8.49, 44.62], [-0.99, 0.28, 44.63], [-0.78, 0.33, 42.67], [-8.29, 8.49, 42.67], [-1.89, 7.51, 42.67], [-3.6, 8.49, 40.69], [-0.99, 0.28, 40.7], [-0.78, 0.33, 38.72], [-8.29, 8.49, 38.72], [-1.89, 7.51, 38.72], [-3.6, 8.49, 36.74], [-0.99, 0.28, 36.75], [-0.81, 0.35, 34.84], [-8.28, 8.47, 34.8], [-1.92, 7.5, 34.75], [-3.75, 8.46, 32.81], [-0.87, 0.26, 32.86], [-1.13, 0.41, 31.03], [-8.18, 8.4, 30.41], [-1.85, 7.69, 30.97], [-9.04, 6.67, 48.47], [-6.44, 7.55, 48.53], [-6.27, 7.6, 46.65], [-4.62, 6.68, 46.64], [-7.32, 5.7, 46.64], [-9.06, 6.67, 44.62], [-6.44, 7.55, 44.63], [-6.24, 7.61, 42.67], [-4.66, 6.68, 42.67], [-7.35, 5.69, 42.67], [-9.06, 6.67, 40.69], [-6.44, 7.56, 40.7], [-6.24, 7.61, 38.72], [-4.66, 6.68, 38.72], [-7.35, 5.69, 38.72], [-9.06, 6.67, 36.74], [-6.44, 7.56, 36.75], [-6.31, 7.58, 34.84], [-4.67, 6.67, 34.74], [-7.33, 5.7, 34.77], [-0.03, 6.65, 32.79], [-6.52, 7.58, 32.66], [-6.63, 7.26, 30.73], [-4.66, 6.68, 30.97], [-7.4, 5.59, 30.78]], "relaxed_positions_A": [[-2.27, 4.55, 7.47], [-4.57, 4.55, 8.7], [-2.27, 2.24, 8.56], [-9.07, 4.55, 8.7], [-6.82, 2.32, 8.55], [-9.09, 6.82, 10.24], [-9.09, 2.28, 10.24], [-2.27, 6.82, 11.83], [-0.0, 4.55, 11.86], [-2.27, 2.28, 11.83], [-0.0, 0.0, 11.86], [-2.27, 4.54, 13.45], [-6.82, 4.54, 13.45], [-4.54, 4.54, 15.06], [-2.27, 2.27, 15.06], [0.0, 4.54, 15.06], [-6.82, 2.27, 15.06], [0.0, 6.82, 16.66], [0.0, 2.27, 16.66], [-2.27, 6.82, 18.27], [0.0, 4.54, 18.27], [-2.27, 2.27, 18.27], [0.0, 0.0, 18.27], [-2.27, 4.54, 19.88], [-6.82, 4.54, 19.88], [-4.54, 4.54, 21.48], [-2.27, 2.27, 21.48], [0.0, 4.54, 21.48], [-6.82, 2.27, 21.48], [0.0, 6.82, 23.09], [0.0, 2.27, 23.09], [-2.29, 6.79, 24.64], [-9.09, 4.55, 24.78], [-2.27, 2.27, 24.66], [-0.01, 9.07, 24.76], [-2.27, 4.51, 26.37], [-6.83, 4.53, 26.3], [-8.87, 8.85, 28.18], [-2.17, 2.12, 27.81], [-0.22, 4.75, 28.24], [-6.93, 2.4, 27.83], [-0.04, 2.21, 29.26], [-6.82, 0.01, 7.47], [-0.02, 0.01, 8.7], [-6.82, 6.78, 8.56], [-4.52, 0.01, 8.7], [-2.27, 6.87, 8.55], [-4.54, 2.28, 10.24], [-4.54, 6.82, 10.24], [-6.82, 2.27, 11.83], [-4.55, 0.0, 11.86], [-6.82, 6.82, 11.83], [-4.55, 4.55, 11.86], [-6.82, 0.0, 13.45], [-2.27, 0.0, 13.45], [0.0, 0.0, 15.06], [-6.82, 6.82, 15.06], [-4.54, 0.0, 15.06], [-2.27, 6.82, 15.06], [-4.54, 2.27, 16.66], [-4.54, 6.82, 16.66], [-6.82, 2.27, 18.27], [-4.54, 0.0, 18.27], [-6.82, 6.82, 18.27], [-4.54, 4.54, 18.27], [-6.82, 0.0, 19.88], [-2.27, 0.0, 19.88], [0.0, 0.0, 21.48], [-6.82, 6.82, 21.48], [-4.54, 0.0, 21.48], [-2.27, 6.82, 21.48], [-4.54, 2.27, 23.09], [-4.54, 6.82, 23.09], [-6.83, 2.27, 24.66], [-4.54, 0.02, 24.75], [-6.81, 6.83, 24.63], [-4.56, 4.52, 24.77], [-6.82, 0.01, 26.33], [-2.28, -0.01, 26.28], [-4.4, 4.32, 28.26], [-6.67, 6.75, 27.73], [-4.68, 0.17, 28.19], [-2.38, 6.87, 27.74], [-4.51, 6.76, 29.21], [-5.39, 4.86, 48.45], [-2.8, 5.74, 48.51], [-2.62, 5.79, 46.63], [-0.97, 4.87, 46.62], [-3.67, 3.9, 46.62], [-5.41, 4.86, 44.6], [-2.79, 5.74, 44.61], [-2.59, 5.8, 42.65], [-1.01, 4.87, 42.65], [-3.7, 3.88, 42.65], [-5.41, 4.86, 40.67], [-2.79, 5.75, 40.68], [-2.59, 5.8, 38.7], [-1.01, 4.87, 38.7], [-3.7, 3.88, 38.7], [-5.41, 4.86, 36.72], [-2.79, 5.75, 36.73], [-2.61, 5.8, 34.78], [-1.01, 4.88, 34.78], [-3.7, 3.88, 34.75], [-5.37, 4.87, 32.76], [-2.72, 5.68, 32.7], [-2.57, 5.9, 30.78], [-1.0, 4.93, 30.45], [-3.81, 3.96, 30.43], [-1.76, 3.04, 48.45], [-8.25, 3.92, 48.51], [-8.08, 3.97, 46.63], [-6.42, 3.05, 46.62], [-0.04, 2.08, 46.62], [-1.77, 3.04, 44.6], [-8.24, 3.92, 44.61], [-8.04, 3.98, 42.65], [-6.46, 3.05, 42.65], [-0.06, 2.06, 42.65], [-1.77, 3.04, 40.67], [-8.24, 3.93, 40.68], [-8.04, 3.98, 38.7], [-6.46, 3.05, 38.7], [-0.06, 2.06, 38.7], [-1.77, 3.04, 36.72], [-8.24, 3.93, 36.73], [-8.04, 3.97, 34.78], [-6.44, 3.03, 34.73], [-0.05, 2.07, 34.77], [-1.79, 3.1, 32.78], [-8.29, 3.98, 32.85], [-7.98, 3.77, 31.0], [-6.38, 3.04, 31.02], [0.02, 2.12, 31.09], [-7.21, 1.23, 48.45], [-4.61, 2.11, 48.51], [-4.44, 2.16, 46.63], [-2.79, 1.23, 46.62], [-5.49, 0.26, 46.62], [-7.23, 1.22, 44.6], [-4.61, 2.11, 44.61], [-4.41, 2.16, 42.65], [-2.83, 1.23, 42.65], [-5.52, 0.24, 42.65], [-7.22, 1.22, 40.67], [-4.61, 2.11, 40.68], [-4.41, 2.16, 38.7], [-2.83, 1.23, 38.7], [-5.52, 0.24, 38.7], [-7.22, 1.22, 36.72], [-4.61, 2.11, 36.73], [-4.42, 2.15, 34.79], [-2.81, 1.24, 34.75], [-5.52, 0.24, 34.73], [-7.21, 1.11, 32.73], [-4.54, 2.12, 32.74], [-4.41, 2.15, 30.86], [-2.66, 1.27, 30.99], [-5.2, 0.55, 30.33], [-3.58, 8.5, 48.45], [-0.98, 0.29, 48.51], [-0.8, 0.34, 46.63], [-8.24, 8.5, 46.62], [-1.86, 7.53, 46.62], [-3.59, 8.5, 44.6], [-0.97, 0.29, 44.61], [-0.77, 0.34, 42.65], [-8.28, 8.5, 42.65], [-1.88, 7.51, 42.65], [-3.59, 8.49, 40.67], [-0.97, 0.29, 40.68], [-0.77, 0.34, 38.7], [-8.28, 8.5, 38.7], [-1.88, 7.51, 38.7], [-3.59, 8.49, 36.72], [-0.97, 0.29, 36.73], [-0.77, 0.35, 34.8], [-8.27, 8.49, 34.8], [-1.91, 7.51, 34.73], [-3.72, 8.48, 32.74], [-0.86, 0.26, 32.85], [-1.04, 0.33, 31.01], [-8.32, 8.5, 30.48], [-1.88, 7.65, 30.94], [-9.03, 6.68, 48.45], [-6.43, 7.56, 48.51], [-6.26, 7.61, 46.63], [-4.61, 6.69, 46.62], [-7.31, 5.71, 46.62], [-9.04, 6.68, 44.6], [-6.43, 7.56, 44.61], [-6.22, 7.62, 42.65], [-4.65, 6.69, 42.65], [-7.33, 5.7, 42.65], [-9.04, 6.68, 40.67], [-6.43, 7.56, 40.68], [-6.22, 7.62, 38.7], [-4.65, 6.69, 38.7], [-7.33, 5.7, 38.7], [-9.04, 6.68, 36.72], [-6.43, 7.56, 36.73], [-6.28, 7.59, 34.75], [-4.65, 6.68, 34.71], [-7.31, 5.71, 34.76], [-0.01, 6.65, 32.78], [-6.54, 7.61, 32.71], [-6.6, 7.29, 30.72], [-4.73, 6.74, 30.99], [-7.37, 5.65, 30.81]], "largest_force_eV_per_A": 0.027}, "notes_on_the_results": {"warnings": ["The slab of YNiBi carries a field, by which its levels are put 0.14 eV higher at the interface than in its middle. The values are less sure for that.", "YNiBi's bare levels, and so the dipole, are those of its partly filled plane, and may be far from a real surface's. So may the line-up, where the crystals hardly bond.", "The slab of BaTiO₃ carries a field, by which its levels are put 0.21 eV lower at the interface than in its middle. The values are less sure for that.", "In the slab of BaTiO₃, the elements' potentials have shifted from the bulk's by amounts that differ by 0.39 eV, and their mean places its edges.", "In r²SCAN's narrower gaps the two crystals' bands overlap, so charge that passes between them may make the offsets too small."]}, "run_times": ["structure search with the learned potential PET-MAD and D3 (209 atoms): 497 s on 16 vCPUs (Intel Xeon).", "r²SCAN+rVV10 potentials and edges of a bulk crystal in our DFT code, 2 runs (3 to 5 atoms): 7 to 10 s each on 16 vCPUs (AMD EPYC, Intel Xeon).", "HSE06 band edges of a bulk crystal in our DFT code, 2 runs (3 to 5 atoms): 12 to 14 s each on 16 vCPUs (AMD EPYC, Intel Xeon).", "r²SCAN+rVV10 relaxation of a slab in our DFT code, 5 runs (84 to 209 atoms): 84 to 1,193 s each on 16 vCPUs (Intel Xeon).", "r²SCAN+rVV10 single point of a slab in our DFT code, 2 runs (209 atoms): 535 to 634 s each on 60 vCPUs (Intel Xeon).", "r²SCAN+rVV10 single point of a slab in our DFT code, 3 runs (84 to 125 atoms): 128 to 271 s each on 16 vCPUs (Intel Xeon)."]}